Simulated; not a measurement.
{"material": "I4₁/amd Mg₂NF(001) on I4mm Pb₂ZrTiO₆(110) [perovskite (100)]", "family": "junctions of semiconductors and insulators", "design": {"substrate": "Pb2ZrTiO6", "film": "Mg2NF", "fit": 1}, "method": "One abrupt interface between two stoichiometric slabs in vacuum, at 0 K, with the film strained to the substrate. Indices are on the axes of each space group's standard setting. Each crystal was relaxed beforehand in r²SCAN+rVV10 in VASP. The learned potential PET-MAD ranked its faces and endings, and with D3 chose the arrangement, and but for magnetic metals and some other magnets set the film's thinning and inner displacements and each slab's far face, which DFT holds as they are. r²SCAN+rVV10 in our DFT code (PAW, 480 eV, dipole correction) relaxed up to 6 Å on each side of the interface, and the same atoms of each slab alone, for up to three pairs of endings. The values are those of the pair with the highest work of separation less the cost of its two cuts, which is the potential's less what the bare slabs gain in DFT. Band edges are those of the unstrained bulk crystals in HSE06, plus any spin–orbit shift, lined up by the atoms' potentials in each slab's middle, and followed to the interface along any field there. The spin–orbit shifts of Pb₂ZrTiO₆ are HSE06's own, on that build. They're how far the whole zone's edges move, against the mean potential, when the coupling is turned on.", "check_against_measurements": {"summary": "The valence offsets were compared with published measurements on 103 pairs, whatever face was measured, and the conduction offsets on 40, many of them derived from measured gaps. They were 0.91 and 0.93 eV off (root mean square). Half of the valence offsets were within 0.38 eV, but 19 missed by over 1 eV, and the worst by 3.9 eV. Sorted afterwards, those with a face that is said to be made neutral by a partly filled plane, or with a warning of a field, did no better than predicting no change, and those with a gap of over 6 eV were about 1.2 eV off. The work and the dipole are unchecked. About a fifth of the library was added after this comparison: most of its magnets, ordered alloys and semimetals, every crystal of over 24 atoms, and those with Pr, Nd or a noble gas.", "properties": {"valence offset": {"bar": "missed, with a mean error in a change of 0.92 eV, against a bar of 0.35 and 1.76 for predicting no change", "least_change_taken_as_resolved": "0.95 eV"}, "conduction offset": {"bar": "missed, with a mean error in a change of 0.70 eV, against a bar of 0.35 and 1.42 for predicting no change", "least_change_taken_as_resolved": "0.95 eV"}}}, "known_limit": "Our DFT code often warns that a k-mesh, which is shifted off Γ, lacks the crystal's symmetry. For 107 bulk crystals with that warning, the HSE06 gaps were within 0.1 eV of VASP's. Its effect on the slabs is untested.", "warnings": ["Pb₂ZrTiO₆ is a small ordered cell, which stands for a crystal whose mixed atoms are usually disordered. Its gap and band edges may differ from a random one's by a few tenths of an eV.", "Nothing tests how far the two crystals would react in time, or whether this interface could be grown. Other faces, endings or oxygen contents can give very different values."], "caution": "Some of these results are doubtful; see the notes after them.", "substrate": {"formula": "Pb2ZrTiO6", "space_group": "I4mm", "lattice_lengths_A": [5.683, 5.683, 8.287], "face": "(110)", "cells_in_the_ending": 1, "outer_planes_before_relaxing": "ZrTiO₄, Pb₂O₂ at 2.0 Å", "on_the_relaxed_bare_face": "each element's outermost atom lies at a depth of 0.0 Å for O, 0.1 Å for Zr, 0.2 Å for Ti and 1.7 Å for Pb", "hse06_gap_eV": 3.11, "r2scan_rvv10_gap_without_spin_orbit_coupling_eV": 2.58, "spin_orbit_coupling_included": true, "bare_ionisation_energy_eV": 5.81, "bare_electron_affinity_eV": 2.7}, "film": {"formula": "Mg2NF", "space_group": "I4_1/amd", "lattice_lengths_A": [4.156, 4.156, 9.986], "face": "(001)", "cells_in_the_ending": 1, "outer_planes_before_relaxing": "Mg, NF at 0.4 Å, Mg at 0.7 Å, Mg at 2.5 Å", "on_the_relaxed_bare_face": "each element's outermost atom lies at a depth of 0.0 Å for Mg, 0.1 Å for F and 0.3 Å for N", "note": "The lattice lengths are the unstrained crystal's, and the bare levels the strained film's.", "hse06_gap_eV": 3.67, "r2scan_rvv10_gap_without_spin_orbit_coupling_eV": 2.93, "spin_orbit_coupling_included": false, "bare_ionisation_energy_eV": 4.84, "bare_electron_affinity_eV": 1.16}, "fit": "2 cells of Mg₂NF(001) on 1 of Pb₂ZrTiO₆(110), with [1-10] along [1-11], in 33.3 Å² and 114 atoms; the film is strained by −0.3% and −3.3% in the plane and +1.8% along its normal", "values": {"valence_offset_eV": 0.19, "conduction_offset_eV": 0.76, "work_of_separation_J_per_m2": 2.73, "shortest_distance_across_A": 1.99, "interface_dipole_eV": -0.78, "alignment": "staggered (type II), with the lower conduction edge in Pb₂ZrTiO₆ and the higher valence edge in Mg₂NF"}, "standard_errors": {}, "definitions": {"valence_offset_eV": "The film's valence edge less the substrate's.", "conduction_offset_eV": "The film's conduction edge less the substrate's.", "work_of_separation_J_per_m2": "The energy to part the interface into two relaxed slabs, with the film still strained.", "shortest_distance_across_A": "The shortest distance between an atom of the substrate and one of the film.", "interface_dipole_eV": "How far joining raises the film's levels against the substrate's, from where a common vacuum level puts them."}, "search": ["the learned potential PET-MAD, with D3's dispersion, relaxed 32 placings of 2 pairs of endings, and has a work of separation of 2.80 J/m² for this one", "Pb₂ZrTiO₆ ends, before relaxing and in one cell of its face, in ZrTiO₄, Pb₂O₂ at 2.0 Å", "Mg₂NF ends, before relaxing and in one cell of its face, in Mg, NF at 0.4 Å, Mg at 0.7 Å, Mg at 2.5 Å", "Pb₂ZrTiO₆'s indices are on its ordered cell's axes, and its (110) is the (100) face of its parent perovskite"], "other_endings": ["in the same DFT with Pb₂ZrTiO₆ ending in Pb₂O₂, ZrTiO₄ at 2.1 Å, which ranks 1.31 J/m² behind: valence offset +0.46 eV, conduction offset +1.02 eV, dipole −0.30 eV and work of separation 1.42 J/m², with a bare ionisation energy of 5.60 eV for Pb₂ZrTiO₆ and Mg–O nearest across (its joined cell's furthest atom, of Pb, moved 0.59 Å)"], "bonding": "shortest distance across 1.99 Å (Mg–O, the film's atom first); contacts within 1.17 times their covalent radii and 0.7 Å of both atoms' shortest: Mg–O 12.0 per nm² at 1.99–2.25 Å, N–Ti 3.0 per nm² at 2.08 Å, N–Zr 3.0 per nm² at 2.19 Å", "structure": {"cell_A": [[5.772, 0.0, 0.0], [-0.177, 5.769, 0.0], [0.0, 0.0, 51.84]], "symbols": "O Pb Pb O Zr Ti O O O O O Pb Pb O Zr Ti O O O O O Pb Pb O Zr Ti O O O O O Pb Pb O Zr Ti O O O O O Pb Pb O Zr Ti O O O O Mg N F Mg Mg N F Mg Mg N F Mg Mg N F Mg Mg N F Mg Mg N F Mg Mg N F Mg Mg N F Mg Mg N F Mg Mg N F Mg Mg N F Mg Mg N F Mg Mg N F Mg Mg N F Mg Mg N F Mg Mg N F Mg", "substrate_atoms": 50, "positions_from_the_learned_potential_A": [[4.8, 1.56, 6.8], [4.1, 3.86, 6.9], [1.29, 1.42, 6.83], [1.71, 3.7, 6.93], [4.5, 1.13, 8.8], [1.47, 4.09, 8.75], [3.43, 2.86, 8.85], [-0.03, 5.16, 8.69], [2.82, 5.53, 8.72], [0.63, 2.26, 8.9], [1.75, 3.92, 10.76], [1.43, 1.33, 10.91], [4.19, 4.09, 10.86], [4.72, 1.11, 10.89], [1.51, 4.14, 12.84], [4.49, 1.24, 12.84], [0.11, 5.5, 12.84], [3.18, 2.52, 12.84], [0.28, 2.45, 12.84], [3.16, 5.42, 12.84], [4.69, 1.05, 14.79], [4.25, 4.28, 14.85], [1.45, 1.39, 14.85], [1.72, 3.93, 14.91], [4.48, 1.25, 16.86], [1.52, 4.12, 16.86], [3.08, 2.61, 16.86], [0.2, 5.4, 16.86], [3.07, 5.33, 16.86], [0.36, 2.53, 16.86], [1.72, 3.93, 18.81], [1.45, 1.39, 18.87], [4.25, 4.28, 18.87], [4.69, 1.05, 18.93], [1.5, 4.14, 20.88], [4.5, 1.26, 20.87], [0.06, 5.44, 20.87], [3.21, 2.54, 20.88], [0.31, 2.42, 20.87], [3.13, 5.43, 20.87], [4.67, 1.04, 22.8], [4.25, 4.32, 22.86], [1.49, 1.46, 22.99], [1.72, 3.92, 22.95], [4.51, 1.24, 24.85], [1.54, 4.14, 24.93], [3.05, 2.62, 24.93], [0.17, 5.44, 24.92], [3.01, 5.4, 24.95], [0.31, 2.6, 24.94], [1.58, 4.07, 45.04], [3.07, 2.62, 44.68], [0.19, 2.62, 45.02], [1.68, 1.18, 44.42], [3.08, 2.62, 42.57], [1.68, 1.18, 42.14], [1.59, 4.06, 42.18], [2.99, 5.51, 41.74], [1.68, 1.18, 40.01], [0.19, 2.62, 39.63], [3.08, 2.62, 39.56], [1.59, 4.07, 39.22], [0.19, 2.62, 37.47], [1.59, 4.06, 37.06], [1.68, 1.18, 37.12], [0.1, 5.51, 36.68], [1.59, 4.06, 34.92], [3.08, 2.62, 34.55], [0.19, 2.62, 34.48], [1.68, 1.18, 34.14], [3.08, 2.62, 32.39], [1.68, 1.18, 31.98], [1.59, 4.06, 32.04], [2.99, 5.51, 31.6], [1.68, 1.18, 29.82], [0.19, 2.62, 29.51], [3.07, 2.62, 29.22], [1.59, 4.07, 29.13], [0.2, 2.62, 27.21], [1.58, 4.07, 27.0], [1.68, 1.18, 27.29], [0.1, 5.51, 26.92], [4.56, 1.18, 45.04], [0.1, 5.51, 44.68], [2.99, 5.51, 45.02], [4.47, 4.07, 44.42], [0.1, 5.51, 42.57], [4.47, 4.06, 42.14], [4.56, 1.18, 42.18], [0.19, 2.62, 41.74], [4.47, 4.06, 40.01], [2.99, 5.51, 39.63], [0.1, 5.51, 39.56], [4.56, 1.18, 39.22], [2.99, 5.51, 37.47], [4.56, 1.18, 37.06], [4.48, 4.06, 37.12], [3.08, 2.62, 36.68], [4.56, 1.18, 34.92], [0.1, 5.51, 34.55], [2.99, 5.51, 34.48], [4.47, 4.07, 34.14], [0.1, 5.51, 32.39], [4.48, 4.06, 31.98], [4.56, 1.18, 32.04], [0.19, 2.62, 31.6], [4.47, 4.06, 29.82], [2.99, 5.5, 29.51], [0.1, 5.51, 29.22], [4.56, 1.18, 29.13], [2.99, 5.5, 27.21], [4.56, 1.18, 27.03], [4.48, 4.06, 27.29], [3.06, 2.64, 26.92]], "relaxed_positions_A": [[4.8, 1.56, 6.8], [4.1, 3.86, 6.9], [1.29, 1.42, 6.83], [1.71, 3.7, 6.93], [4.5, 1.13, 8.8], [1.47, 4.09, 8.75], [3.43, 2.86, 8.85], [-0.03, 5.16, 8.69], [2.82, 5.53, 8.72], [0.63, 2.26, 8.9], [1.75, 3.92, 10.76], [1.43, 1.33, 10.91], [4.19, 4.09, 10.86], [4.72, 1.11, 10.89], [1.51, 4.14, 12.84], [4.49, 1.24, 12.84], [0.11, 5.5, 12.84], [3.18, 2.52, 12.84], [0.28, 2.45, 12.84], [3.16, 5.42, 12.84], [4.69, 1.05, 14.79], [4.25, 4.28, 14.85], [1.45, 1.39, 14.85], [1.72, 3.93, 14.91], [4.48, 1.25, 16.86], [1.52, 4.12, 16.86], [3.08, 2.61, 16.86], [0.2, 5.4, 16.86], [3.07, 5.33, 16.86], [0.36, 2.53, 16.86], [1.72, 3.93, 18.81], [1.45, 1.39, 18.87], [4.25, 4.28, 18.87], [4.69, 1.05, 18.93], [1.5, 4.14, 20.88], [4.5, 1.25, 20.86], [0.06, 5.44, 20.88], [3.21, 2.54, 20.88], [0.31, 2.42, 20.88], [3.13, 5.44, 20.88], [4.68, 1.04, 22.8], [4.25, 4.3, 22.88], [1.48, 1.45, 22.96], [1.71, 3.92, 22.95], [4.51, 1.24, 24.85], [1.53, 4.14, 24.92], [3.05, 2.63, 24.93], [0.17, 5.44, 24.92], [3.0, 5.4, 24.94], [0.3, 2.6, 24.94], [1.58, 4.06, 45.1], [3.07, 2.62, 44.74], [0.19, 2.62, 45.09], [1.67, 1.18, 44.48], [3.07, 2.62, 42.64], [1.67, 1.18, 42.2], [1.59, 4.06, 42.24], [2.98, 5.51, 41.81], [1.67, 1.18, 40.07], [0.19, 2.62, 39.69], [3.07, 2.62, 39.62], [1.59, 4.07, 39.28], [0.19, 2.62, 37.53], [1.59, 4.06, 37.12], [1.68, 1.18, 37.19], [0.1, 5.51, 36.74], [1.59, 4.06, 34.99], [3.07, 2.62, 34.61], [0.19, 2.62, 34.54], [1.67, 1.18, 34.2], [3.07, 2.62, 32.45], [1.68, 1.18, 32.04], [1.59, 4.06, 32.1], [2.99, 5.51, 31.66], [1.67, 1.18, 29.86], [0.19, 2.62, 29.55], [3.07, 2.63, 29.21], [1.58, 4.07, 29.13], [0.2, 2.62, 27.19], [1.58, 4.07, 27.0], [1.68, 1.18, 27.3], [0.1, 5.51, 26.92], [4.56, 1.18, 45.1], [0.1, 5.51, 44.74], [2.98, 5.51, 45.09], [4.47, 4.06, 44.48], [0.1, 5.51, 42.64], [4.47, 4.06, 42.2], [4.56, 1.18, 42.24], [0.19, 2.62, 41.81], [4.47, 4.06, 40.07], [2.99, 5.51, 39.69], [0.1, 5.51, 39.62], [4.56, 1.18, 39.28], [2.99, 5.51, 37.53], [4.56, 1.18, 37.12], [4.47, 4.06, 37.19], [3.07, 2.62, 36.74], [4.56, 1.18, 34.99], [0.1, 5.51, 34.61], [2.99, 5.51, 34.54], [4.47, 4.07, 34.2], [0.1, 5.51, 32.45], [4.47, 4.06, 32.04], [4.56, 1.18, 32.1], [0.19, 2.62, 31.66], [4.47, 4.06, 29.86], [2.98, 5.5, 29.55], [0.1, 5.51, 29.22], [4.56, 1.18, 29.13], [2.99, 5.5, 27.19], [4.56, 1.18, 27.03], [4.47, 4.06, 27.29], [3.05, 2.64, 26.92]], "largest_force_eV_per_A": 0.014}, "notes_on_the_results": {"warnings": ["The comparison with measurements had no search of the whole zone, and took every spin–orbit shift from r²SCAN, so it doesn't test how the edges of Pb₂ZrTiO₆ are found here."]}, "run_times": ["structure search with the learned potential PET-MAD and D3 (114 atoms): 254 s on 16 vCPUs (AMD EPYC).", "r²SCAN+rVV10 potentials and edges of a bulk crystal in our DFT code, 2 runs (8 to 10 atoms): 4 to 7 s each on 16 vCPUs (AMD EPYC).", "HSE06 band edges of a bulk crystal in our DFT code, 2 runs (8 to 10 atoms): 4 to 39 s each on 16 vCPUs (AMD EPYC, Intel Xeon).", "r²SCAN+rVV10 relaxation of a slab in our DFT code, 5 runs (50 to 114 atoms): 40 to 463 s each on 16 vCPUs (AMD EPYC, Intel Xeon).", "r²SCAN+rVV10 single point of a slab in our DFT code, 5 runs (50 to 114 atoms): 22 to 282 s each on 16 vCPUs (AMD EPYC, Intel Xeon).", "HSE06 band edges of Pb₂ZrTiO₆, at listed points and over the zone, in our DFT code (10 atoms): 21 s on 16 vCPUs (AMD EPYC).", "HSE06 band edges of Pb₂ZrTiO₆ over the zone, without and with spin–orbit coupling, each started from r²SCAN, in our DFT code (10 atoms): 351 s on 16 vCPUs (Intel Xeon).", "HSE06 band edges of Mg₂NF, at listed points and over the zone, in our DFT code (8 atoms): 10 s on 16 vCPUs (AMD EPYC)."]}